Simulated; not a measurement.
{"formula": "NiAsTe", "space_group": "Pmn2_1", "property": "Bader charges", "method": {"name": "r²SCAN, with Bader's analysis of the density", "program": "our DFT code", "known_error": "In our tests on over 100 crystals, our DFT code's and VASP's mean charges of an element differed by 0.01 e in the median, and by about 0.3 e at most, in perchlorates, where our DFT code's match a calculation with all the electrons."}, "notes": ["A Bader charge is not an oxidation state: in a salt it's usually smaller, and in an alloy it also counts how the atoms share the space.", "Our own script averages the atoms' charges, and gives any maximum of the density on a bond between two like atoms of a non-metal or metalloid to those atoms.", "Electrons between the atoms, as in an electride, count as an atom's unless the density has a maximum there.", "The values leave out spin–orbit coupling."], "values": {"mean_charges_e": {"Ni": 0.11, "As": -0.1, "Te": 0.0}, "mean_basin_volumes_Å3": {"As": 20.5, "Ni": 12.4, "Te": 25.4}}, "structure": {"cell": {"a": 3.812, "b": 5.038, "c": 6.072}, "sites": [["As", "2a", 0, 0.0283, 0], ["Ni", "2a", 0, 0.2256, 0.3624], ["Te", "2a", 0, 0.46, 0.7362]], "relaxed_in": "r²SCAN", "starting_structure": "a guess, made by putting other elements into a known structure and scaling its cell"}, "ground_state": {"method": "r²SCAN", "program": "our DFT code", "energy_above_hull_meV_per_atom": 57, "magnetic_order": "none"}, "notes_on_the_results": {"notes": ["The remaining notes are on the crystal's structure and ground state.", "Another structure of this formula, one built by analogy with a form of FeAsTe, in space group P2_1/c, lies 10 meV per atom below the crystal."]}, "run_times": {"this_property": ["Our DFT code, r²SCAN single point with Bader charges (6 atoms, 756 k-points): 55 s on 4 vCPUs (Intel Xeon)."]}}